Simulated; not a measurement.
{"formula": "Lu3Y13O24", "space_group": "P1", "property": "infrared spectrum", "method": {"name": "r²SCAN, from the harmonic vibrations at Γ and the Born charges", "program": "dft", "known_error": "In our tests of r²SCAN on 200 measured infrared and Raman lines of 41 crystals, half of the frequencies were within 1.6% and nine in ten within 7%, soft ones worst, but no intensity was compared with a measurement."}, "notes": ["By symmetry, the optical modes are 117A, seen in both Raman and infrared spectra.", "Only a few kinds of bond are examined in naming a mode's motion, so it may also stretch others.", "The lines are at their harmonic, transverse frequencies. Stability away from Γ wasn't calculated. Intensities are areas, averaged over directions and for a mole of the formula as it's written. A relative one has the largest as 100. Only the main shares of the kinetic energy are given.", "The remaining notes are on the crystal's structure and ground state.", "The gap in r²SCAN is typically 20 to 30% too narrow, by our tests."], "caution": "Some of these results are doubtful; see the notes after them.", "structure": {"cell": {"a": 9.138, "b": 9.146, "c": 9.151, "alpha": 109.48, "beta": 109.45, "gamma": 109.39}, "sites": [["Lu", "1a", 0, 0, 0], ["Lu", "1a", 0.2162, 0.7524, 0.9674], ["Lu", "1a", 0.4993, 0.0006, 0.4986], ["Y", "1a", 0.034, 0.7849, 0.2489], ["Y", "1a", 0.2487, 0.0323, 0.7827], ["Y", "1a", 0.2493, 0.5347, 0.2819], ["Y", "1a", 0.2829, 0.25, 0.5318], ["Y", "1a", 0.4667, 0.7191, 0.7503], ["Y", "1a", 0.4977, 0.5006, 1], ["Y", "1a", 0.5308, 0.2813, 0.2499], ["Y", "1a", 0.7158, 0.7511, 0.4684], ["Y", "1a", 0.7488, 0.9673, 0.2167], ["Y", "1a", 0.7504, 0.4681, 0.7186], ["Y", "1a", 0.782, 0.2488, 0.0321], ["Y", "1a", 0.9657, 0.217, 0.7507], ["Y", "1a", 0.9999, 0.5011, 0.5013], ["O", "1a", 0.0143, 0.4729, 0.7453], ["O", "1a", 0.0328, 0.0441, 0.2682], ["O", "1a", 0.043, 0.2684, 0.0329], ["O", "1a", 0.2273, 0.2705, 0.759], ["O", "1a", 0.2287, 0.4592, 0.4893], ["O", "1a", 0.2372, 0.7711, 0.7308], ["O", "1a", 0.2637, 0.9887, 0.5319], ["O", "1a", 0.2674, 0.0299, 0.0428], ["O", "1a", 0.2748, 0.7661, 0.2277], ["O", "1a", 0.457, 0.49, 0.2292], ["O", "1a", 0.4644, 0.7407, 0.0108], ["O", "1a", 0.4899, 0.2258, 0.4579], ["O", "1a", 0.5082, 0.7764, 0.5423], ["O", "1a", 0.5301, 0.2606, 0.9893], ["O", "1a", 0.5421, 0.5119, 0.7725], ["O", "1a", 0.724, 0.2352, 0.7681], ["O", "1a", 0.7319, 0.9669, 0.957], ["O", "1a", 0.7358, 0.0117, 0.4679], ["O", "1a", 0.7612, 0.23, 0.272], ["O", "1a", 0.7702, 0.5421, 0.5111], ["O", "1a", 0.7705, 0.7296, 0.2394], ["O", "1a", 0.9587, 0.733, 0.967], ["O", "1a", 0.966, 0.957, 0.732], ["O", "1a", 0.9886, 0.5326, 0.2598]], "relaxed_in": "r²SCAN", "starting_structure": "a guess, made by putting other elements into another crystal's structure, and relaxing or resizing it with learned potentials"}, "values": {"infrared_active_lines": 117, "strongest_line_cm-1": 360, "its_intensity_km_per_mol": 3256, "total_intensity_km_per_mol": 32813, "highest_polar_longitudinal_frequency_cm-1": 620, "lines": [{"frequency_cm-1": 94, "symmetry": "A", "relative_intensity": 0, "raman_active": true, "kinetic_energy": "Lu 78%, Y 18%"}, {"frequency_cm-1": 102, "symmetry": "A", "relative_intensity": 0, "raman_active": true, "kinetic_energy": "Lu 67%, Y 28%"}, {"frequency_cm-1": 103, "symmetry": "A", "relative_intensity": 0, "raman_active": true, "kinetic_energy": "Lu 68%, Y 27%"}, {"frequency_cm-1": 107, "symmetry": "A", "relative_intensity": 0, "raman_active": true, "kinetic_energy": "Y 46%, Lu 46%"}, {"frequency_cm-1": 113, "symmetry": "A", "relative_intensity": 0, "raman_active": true, "kinetic_energy": "Lu 54%, Y 41%"}, {"frequency_cm-1": 114, "symmetry": "A", "relative_intensity": 0, "raman_active": true, "kinetic_energy": "Lu 57%, Y 38%"}, {"frequency_cm-1": 119, "symmetry": "A", "relative_intensity": 0, "raman_active": true, "kinetic_energy": "Y 53%, Lu 40%"}, {"frequency_cm-1": 122, "symmetry": "A", "relative_intensity": 0, "raman_active": true, "kinetic_energy": "Y 66%, Lu 26%"}, {"frequency_cm-1": 124, "symmetry": "A", "relative_intensity": 0, "raman_active": true, "kinetic_energy": "Y 68%, Lu 25%"}, {"frequency_cm-1": 129, "symmetry": "A", "relative_intensity": 0, "raman_active": true, "kinetic_energy": "Y 49%, Lu 44%"}, {"frequency_cm-1": 131, "symmetry": "A", "relative_intensity": 0, "raman_active": true, "kinetic_energy": "Y 86%"}, {"frequency_cm-1": 132, "symmetry": "A", "relative_intensity": 0, "raman_active": true, "kinetic_energy": "Y 80%"}, {"frequency_cm-1": 135, "symmetry": "A", "relative_intensity": 0, "raman_active": true, "kinetic_energy": "Y 91%"}, {"frequency_cm-1": 140, "symmetry": "A", "relative_intensity": 0, "raman_active": true, "kinetic_energy": "Y 76%, Lu 17%"}, {"frequency_cm-1": 143, "symmetry": "A", "relative_intensity": 0, "raman_active": true, "kinetic_energy": "Y 74%, Lu 21%"}, {"frequency_cm-1": 153, "symmetry": "A", "relative_intensity": 0, "raman_active": true, "kinetic_energy": "Y 76%, Lu 17%"}, {"frequency_cm-1": 153, "symmetry": "A", "relative_intensity": 0, "raman_active": true, "kinetic_energy": "Y 74%, Lu 19%"}, {"frequency_cm-1": 154, "symmetry": "A", "relative_intensity": 0, "raman_active": true, "kinetic_energy": "Y 71%, Lu 23%"}, {"frequency_cm-1": 160, "symmetry": "A", "relative_intensity": 0, "raman_active": true, "kinetic_energy": "Y 71%, Lu 23%"}, {"frequency_cm-1": 164, "symmetry": "A", "relative_intensity": 0, "raman_active": true, "kinetic_energy": "Y 81%"}, {"frequency_cm-1": 170, "symmetry": "A", "relative_intensity": 0, "raman_active": true, "kinetic_energy": "Y 84%"}, {"frequency_cm-1": 175, "symmetry": "A", "relative_intensity": 0, "raman_active": true, "kinetic_energy": "Y 87%"}, {"frequency_cm-1": 177, "symmetry": "A", "relative_intensity": 0, "raman_active": true, "kinetic_energy": "Y 93%"}, {"frequency_cm-1": 179, "symmetry": "A", "relative_intensity": 0, "raman_active": true, "kinetic_energy": "Y 92%"}, {"frequency_cm-1": 180, "symmetry": "A", "relative_intensity": 0, "raman_active": true, "kinetic_energy": "Y 92%"}, {"frequency_cm-1": 183, "symmetry": "A", "relative_intensity": 0, "raman_active": true, "kinetic_energy": "Y 88%"}, {"frequency_cm-1": 185, "symmetry": "A", "relative_intensity": 0, "raman_active": true, "kinetic_energy": "Y 86%"}, {"frequency_cm-1": 186, "symmetry": "A", "relative_intensity": 0, "raman_active": true, "kinetic_energy": "Y 85%"}, {"frequency_cm-1": 189, "symmetry": "A", "relative_intensity": 0, "raman_active": true, "kinetic_energy": "Y 88%"}, {"frequency_cm-1": 194, "symmetry": "A", "relative_intensity": 0, "raman_active": true, "kinetic_energy": "Y 90%"}, {"frequency_cm-1": 205, "symmetry": "A", "relative_intensity": 0, "raman_active": true, "kinetic_energy": "Y 64%, Lu 25%"}, {"frequency_cm-1": 219, "symmetry": "A", "relative_intensity": 0, "raman_active": true, "kinetic_energy": "Y 81%"}, {"frequency_cm-1": 220, "symmetry": "A", "relative_intensity": 1, "raman_active": true, "kinetic_energy": "Y 73%"}, {"frequency_cm-1": 221, "symmetry": "A", "relative_intensity": 2, "raman_active": true, "kinetic_energy": "Y 76%"}, {"frequency_cm-1": 227, "symmetry": "A", "relative_intensity": 0, "raman_active": true, "kinetic_energy": "Y 84%"}, {"frequency_cm-1": 230, "symmetry": "A", "relative_intensity": 0, "raman_active": true, "kinetic_energy": "Y 84%"}, {"frequency_cm-1": 233, "symmetry": "A", "relative_intensity": 2, "raman_active": true, "kinetic_energy": "Y 82%"}, {"frequency_cm-1": 235, "symmetry": "A", "relative_intensity": 0, "raman_active": true, "kinetic_energy": "Y 83%"}, {"frequency_cm-1": 236, "symmetry": "A", "relative_intensity": 0, "raman_active": true, "kinetic_energy": "Y 88%"}, {"frequency_cm-1": 237, "symmetry": "A", "relative_intensity": 1, "raman_active": true, "kinetic_energy": "Y 87%"}, {"frequency_cm-1": 243, "symmetry": "A", "relative_intensity": 0, "raman_active": true, "kinetic_energy": "Y 89%"}, {"frequency_cm-1": 244, "symmetry": "A", "relative_intensity": 0, "raman_active": true, "kinetic_energy": "Y 89%"}, {"frequency_cm-1": 282, "symmetry": "A", "relative_intensity": 39, "raman_active": true, "kinetic_energy": "Y 58%, O 36%"}, {"frequency_cm-1": 284, "symmetry": "A", "relative_intensity": 40, "raman_active": true, "kinetic_energy": "Y 50%, O 44%"}, {"frequency_cm-1": 290, "symmetry": "A", "relative_intensity": 18, "raman_active": true, "kinetic_energy": "Y 65%, O 31%"}, {"frequency_cm-1": 291, "symmetry": "A", "relative_intensity": 43, "raman_active": true, "kinetic_energy": "Y 54%, O 44%"}, {"frequency_cm-1": 292, "symmetry": "A", "relative_intensity": 43, "raman_active": true, "kinetic_energy": "O 55%, Y 44%"}, {"frequency_cm-1": 293, "symmetry": "A", "relative_intensity": 94, "raman_active": true, "kinetic_energy": "O 64%, Y 34%", "motion": "stretches Y–O"}, {"frequency_cm-1": 307, "symmetry": "A", "relative_intensity": 13, "raman_active": true, "kinetic_energy": "O 89%", "motion": "stretches Y–O"}, {"frequency_cm-1": 313, "symmetry": "A", "relative_intensity": 61, "raman_active": true, "kinetic_energy": "O 84%", "motion": "stretches Y–O"}, {"frequency_cm-1": 316, "symmetry": "A", "relative_intensity": 25, "raman_active": true, "kinetic_energy": "O 87%", "motion": "stretches Y–O"}, {"frequency_cm-1": 316, "symmetry": "A", "relative_intensity": 14, "raman_active": true, "kinetic_energy": "O 89%", "motion": "stretches Y–O"}, {"frequency_cm-1": 318, "symmetry": "A", "relative_intensity": 39, "raman_active": true, "kinetic_energy": "O 89%", "motion": "stretches Y–O"}, {"frequency_cm-1": 319, "symmetry": "A", "relative_intensity": 4, "raman_active": true, "kinetic_energy": "O 92%", "motion": "stretches Y–O"}, {"frequency_cm-1": 320, "symmetry": "A", "relative_intensity": 17, "raman_active": true, "kinetic_energy": "O 89%", "motion": "stretches Y–O"}, {"frequency_cm-1": 323, "symmetry": "A", "relative_intensity": 27, "raman_active": true, "kinetic_energy": "O 92%", "motion": "stretches Y–O"}, {"frequency_cm-1": 325, "symmetry": "A", "relative_intensity": 14, "raman_active": true, "kinetic_energy": "O 93%", "motion": "stretches Y–O"}, {"frequency_cm-1": 326, "symmetry": "A", "relative_intensity": 4, "raman_active": true, "kinetic_energy": "O 94%", "motion": "stretches Y–O"}, {"frequency_cm-1": 328, "symmetry": "A", "relative_intensity": 43, "raman_active": true, "kinetic_energy": "O 90%", "motion": "stretches Y–O"}, {"frequency_cm-1": 328, "symmetry": "A", "relative_intensity": 41, "raman_active": true, "kinetic_energy": "O 90%", "motion": "stretches Y–O"}, {"frequency_cm-1": 329, "symmetry": "A", "relative_intensity": 2, "raman_active": true, "kinetic_energy": "O 97%", "motion": "stretches Y–O"}, {"frequency_cm-1": 330, "symmetry": "A", "relative_intensity": 0, "raman_active": true, "kinetic_energy": "O 95%", "motion": "stretches Y–O"}, {"frequency_cm-1": 332, "symmetry": "A", "relative_intensity": 2, "raman_active": true, "kinetic_energy": "O 97%", "motion": "stretches Y–O"}, {"frequency_cm-1": 348, "symmetry": "A", "relative_intensity": 1, "raman_active": true, "kinetic_energy": "O 95%", "motion": "stretches Y–O"}, {"frequency_cm-1": 348, "symmetry": "A", "relative_intensity": 0, "raman_active": true, "kinetic_energy": "O 96%", "motion": "stretches Y–O"}, {"frequency_cm-1": 349, "symmetry": "A", "relative_intensity": 2, "raman_active": true, "kinetic_energy": "O 97%", "motion": "stretches Y–O"}, {"frequency_cm-1": 350, "symmetry": "A", "relative_intensity": 1, "raman_active": true, "kinetic_energy": "O 96%", "motion": "stretches Y–O"}, {"frequency_cm-1": 351, "symmetry": "A", "relative_intensity": 3, "raman_active": true, "kinetic_energy": "O 96%", "motion": "stretches Y–O"}, {"frequency_cm-1": 352, "symmetry": "A", "relative_intensity": 2, "raman_active": true, "kinetic_energy": "O 97%", "motion": "stretches Y–O"}, {"frequency_cm-1": 354, "symmetry": "A", "relative_intensity": 18, "raman_active": true, "kinetic_energy": "O 95%", "motion": "stretches Y–O"}, {"frequency_cm-1": 356, "symmetry": "A", "relative_intensity": 20, "raman_active": true, "kinetic_energy": "O 95%", "motion": "stretches Y–O"}, {"frequency_cm-1": 358, "symmetry": "A", "relative_intensity": 53, "raman_active": true, "kinetic_energy": "O 92%"}, {"frequency_cm-1": 359, "symmetry": "A", "relative_intensity": 53, "raman_active": true, "kinetic_energy": "O 93%"}, {"frequency_cm-1": 360, "symmetry": "A", "relative_intensity": 100, "raman_active": true, "kinetic_energy": "O 89%", "motion": "stretches Y–O"}, {"frequency_cm-1": 362, "symmetry": "A", "relative_intensity": 94, "raman_active": true, "kinetic_energy": "O 90%", "motion": "stretches Y–O"}, {"frequency_cm-1": 375, "symmetry": "A", "relative_intensity": 0, "raman_active": true, "kinetic_energy": "O 92%", "motion": "stretches Y–O"}, {"frequency_cm-1": 379, "symmetry": "A", "relative_intensity": 0, "raman_active": true, "kinetic_energy": "O 92%", "motion": "stretches Y–O"}, {"frequency_cm-1": 380, "symmetry": "A", "relative_intensity": 0, "raman_active": true, "kinetic_energy": "O 92%", "motion": "stretches Y–O"}, {"frequency_cm-1": 382, "symmetry": "A", "relative_intensity": 0, "raman_active": true, "kinetic_energy": "O 93%", "motion": "stretches Y–O"}, {"frequency_cm-1": 384, "symmetry": "A", "relative_intensity": 0, "raman_active": true, "kinetic_energy": "O 93%", "motion": "stretches Y–O"}, {"frequency_cm-1": 389, "symmetry": "A", "relative_intensity": 0, "raman_active": true, "kinetic_energy": "O 93%"}, {"frequency_cm-1": 392, "symmetry": "A", "relative_intensity": 2, "raman_active": true, "kinetic_energy": "O 93%"}, {"frequency_cm-1": 397, "symmetry": "A", "relative_intensity": 0, "raman_active": true, "kinetic_energy": "O 95%", "motion": "stretches Y–O"}, {"frequency_cm-1": 398, "symmetry": "A", "relative_intensity": 0, "raman_active": true, "kinetic_energy": "O 95%", "motion": "stretches Y–O"}, {"frequency_cm-1": 399, "symmetry": "A", "relative_intensity": 0, "raman_active": true, "kinetic_energy": "O 95%", "motion": "stretches Y–O"}, {"frequency_cm-1": 411, "symmetry": "A", "relative_intensity": 4, "raman_active": true, "kinetic_energy": "O 98%", "motion": "stretches Y–O"}, {"frequency_cm-1": 413, "symmetry": "A", "relative_intensity": 3, "raman_active": true, "kinetic_energy": "O 98%", "motion": "stretches Y–O"}, {"frequency_cm-1": 413, "symmetry": "A", "relative_intensity": 3, "raman_active": true, "kinetic_energy": "O 98%", "motion": "stretches Y–O"}, {"frequency_cm-1": 426, "symmetry": "A", "relative_intensity": 0, "raman_active": true, "kinetic_energy": "O 97%", "motion": "stretches Y–O"}, {"frequency_cm-1": 436, "symmetry": "A", "relative_intensity": 0, "raman_active": true, "kinetic_energy": "O 95%", "motion": "stretches Y–O"}, {"frequency_cm-1": 436, "symmetry": "A", "relative_intensity": 0, "raman_active": true, "kinetic_energy": "O 96%", "motion": "stretches Y–O"}, {"frequency_cm-1": 437, "symmetry": "A", "relative_intensity": 0, "raman_active": true, "kinetic_energy": "O 95%", "motion": "stretches Y–O"}, {"frequency_cm-1": 439, "symmetry": "A", "relative_intensity": 0, "raman_active": true, "kinetic_energy": "O 95%", "motion": "stretches Y–O"}, {"frequency_cm-1": 452, "symmetry": "A", "relative_intensity": 5, "raman_active": true, "kinetic_energy": "O 98%", "motion": "stretches Y–O"}, {"frequency_cm-1": 456, "symmetry": "A", "relative_intensity": 3, "raman_active": true, "kinetic_energy": "O 98%", "motion": "stretches Y–O"}, {"frequency_cm-1": 460, "symmetry": "A", "relative_intensity": 4, "raman_active": true, "kinetic_energy": "O 98%", "motion": "stretches Y–O"}, {"frequency_cm-1": 466, "symmetry": "A", "relative_intensity": 0, "raman_active": true, "kinetic_energy": "O 99%", "motion": "stretches Y–O"}, {"frequency_cm-1": 468, "symmetry": "A", "relative_intensity": 0, "raman_active": true, "kinetic_energy": "O 99%", "motion": "stretches Y–O"}, {"frequency_cm-1": 470, "symmetry": "A", "relative_intensity": 0, "raman_active": true, "kinetic_energy": "O 99%", "motion": "stretches Y–O"}, {"frequency_cm-1": 483, "symmetry": "A", "relative_intensity": 0, "raman_active": true, "kinetic_energy": "O 99%", "motion": "stretches Y–O"}, {"frequency_cm-1": 484, "symmetry": "A", "relative_intensity": 0, "raman_active": true, "kinetic_energy": "O 99%", "motion": "stretches Y–O"}, {"frequency_cm-1": 486, "symmetry": "A", "relative_intensity": 0, "raman_active": true, "kinetic_energy": "O 99%", "motion": "stretches Y–O"}, {"frequency_cm-1": 513, "symmetry": "A", "relative_intensity": 0, "raman_active": true, "kinetic_energy": "O 96%", "motion": "stretches Y–O"}, {"frequency_cm-1": 528, "symmetry": "A", "relative_intensity": 0, "raman_active": true, "kinetic_energy": "O 95%", "motion": "stretches Y–O"}, {"frequency_cm-1": 531, "symmetry": "A", "relative_intensity": 0, "raman_active": true, "kinetic_energy": "O 95%", "motion": "stretches Y–O"}, {"frequency_cm-1": 533, "symmetry": "A", "relative_intensity": 0, "raman_active": true, "kinetic_energy": "O 95%"}, {"frequency_cm-1": 555, "symmetry": "A", "relative_intensity": 11, "raman_active": true, "kinetic_energy": "O 95%", "motion": "stretches Y–O"}, {"frequency_cm-1": 557, "symmetry": "A", "relative_intensity": 10, "raman_active": true, "kinetic_energy": "O 94%", "motion": "stretches Y–O"}, {"frequency_cm-1": 558, "symmetry": "A", "relative_intensity": 13, "raman_active": true, "kinetic_energy": "O 95%", "motion": "stretches Y–O"}, {"frequency_cm-1": 567, "symmetry": "A", "relative_intensity": 0, "raman_active": true, "kinetic_energy": "O 100%", "motion": "stretches Y–O"}, {"frequency_cm-1": 572, "symmetry": "A", "relative_intensity": 0, "raman_active": true, "kinetic_energy": "O 100%", "motion": "stretches Y–O"}, {"frequency_cm-1": 573, "symmetry": "A", "relative_intensity": 0, "raman_active": true, "kinetic_energy": "O 100%", "motion": "stretches Y–O"}, {"frequency_cm-1": 585, "symmetry": "A", "relative_intensity": 0, "raman_active": true, "kinetic_energy": "O 96%", "motion": "stretches Y–O"}, {"frequency_cm-1": 587, "symmetry": "A", "relative_intensity": 0, "raman_active": true, "kinetic_energy": "O 96%", "motion": "stretches Y–O"}, {"frequency_cm-1": 595, "symmetry": "A", "relative_intensity": 0, "raman_active": true, "kinetic_energy": "O 96%", "motion": "stretches Y–O"}, {"frequency_cm-1": 597, "symmetry": "A", "relative_intensity": 0, "raman_active": true, "kinetic_energy": "O 96%", "motion": "stretches Y–O"}, {"frequency_cm-1": 600, "symmetry": "A", "relative_intensity": 0, "raman_active": true, "kinetic_energy": "O 96%", "motion": "stretches Y–O"}]}, "ground_state": {"method": "r²SCAN", "program": "dft", "energy_above_hull_meV_per_atom": 2, "magnetic_order": "none"}, "notes_on_the_results": {"notes": ["The second strongest line, at 293 cm⁻¹, is 94% as strong as the strongest, so a small error could make them change places.", "The Born charges, as means over directions and each element's atoms, are 3.62 for Lu, 3.65 for Y and −2.43 for O. A line's dipole needn't follow from the mean Born charges, since their principal values run from 2.77 to 4.17 for Lu and from 2.88 to 4.25 for Y."]}, "run_times": {"this_property": ["r²SCAN DFPT Γ-point phonons, permittivity and Born charges with their ground state (40 atoms, 3×3×3 k-mesh, further k-points of its own for the field's response): 9.3 min on 16 vCPUs (Intel Xeon)."]}}